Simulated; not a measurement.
{"material": "Fm-3m Pt(100) on Pnnm In₄Te₃(010)", "family": "metals on semiconductors and insulators", "design": {"substrate": "In4Te3", "film": "Pt", "fit": 1}, "method": "One abrupt interface between two stoichiometric slabs in vacuum, at 0 K, with the film strained to the substrate. Indices are on the axes of each space group's standard setting. Each crystal was relaxed beforehand in r²SCAN+rVV10 in VASP. The learned potential PET-MAD ranked its faces and endings, and with D3 chose the arrangement, and but for magnetic metals and some other magnets set the film's thinning and inner displacements and each slab's far face, which DFT holds as they are. r²SCAN+rVV10 in our DFT code (PAW, 480 eV, dipole correction) relaxed up to 6 Å on each side of the interface, and the same atoms of each slab alone, for up to three pairs of endings. The values are those of the pair with the highest work of separation less the cost of its two cuts, which is the potential's less what the bare slabs gain in DFT. Band edges are those of the unstrained bulk crystals in HSE06, plus any spin–orbit shift from r²SCAN in VASP, lined up by the atoms' potentials in each slab's middle, and followed to the interface along any field there.", "check_against_measurements": {"summary": "The barriers were compared with published measurements on 249 pairs, whatever face was measured and with a pair's two barriers related by its measured gap, and were 0.45 eV off for electrons and 0.53 for holes (root mean square), with the largest misses on wide gaps. Their differences between two substrates under one metal beat predicting none, though for electrons only narrowly without the gaps of over 5 eV, but those between two metals on one substrate didn't: they were 0.44 eV off against 0.38, though 70% of those measured at 0.2 eV or more had the right sign. The works were compared with those of 62 pairs, mostly from liquid drops on ceramics or glass and then raised by 28% (the median by which the solid metals' calculated surface energies exceed their liquids' measured surface tensions), and were 0.76 J/m² too high on average, most of all on nitrides, SiC and diamond, and their differences were worse than predicting none (1.04 against 0.54 J/m²). The dipole is unchecked. Where two metals' barriers were calculated to differ by 0.65 eV or more, the measured difference was typically a third of that, so a ranking of metals is the calculation's, and may not hold in real contacts. The 25 electron barriers that were calculated at 0.6 eV or less, with 1.5 eV or more for holes, were 0.5 eV too low on average. About a fifth of the library was added after this comparison: most of its magnets, ordered alloys and semimetals, every crystal of over 24 atoms, and those with Pr, Nd or a noble gas. Eleven electron barriers with those metals, seven of them Cr's, were then 0.77 eV off, or 0.43 without Cr on BN, which was 2.2 eV too low. Three more were stopped unfinished.", "properties": {"electron barrier": {"bar": "missed, with an error in a change of substrate of 0.63 eV, against a bar of 0.40 and 1.31 for predicting no change", "least_change_taken_as_resolved": "0.65 eV"}, "hole barrier": {"bar": "missed, with an error in a change of substrate of 0.80 eV, against a bar of 0.40 and 1.71 for predicting no change", "least_change_taken_as_resolved": "0.8 eV"}}, "failed": {"a barrier's change between two metals on one substrate": "an error of 0.44 eV, against a bar of 0.40 and 0.38 for predicting no change", "work of separation": "an error in a change of 1.04 J/m², against a bar of 0.45 and 0.54 for predicting no change"}}, "known_limit": "Against measurements of liquid metals on crystals with a gap, this method's works of separation did worse than predicting no change. They are those of ideal, clean faces, and can be many times the measured ones, above all on diamond, SiC and nitrides.", "warnings": ["Only those faces of In₄Te₃ that have small cells were tried, so it may have one of lower energy.", "Nothing tests how far the two crystals would react in time, or whether this interface could be grown. Other faces, endings or oxygen contents can give very different values."], "caution": "Some of these results are doubtful; see the notes after them.", "substrate": {"formula": "In4Te3", "space_group": "Pnnm", "lattice_lengths_A": [12.834, 15.778, 4.45], "face": "(010)", "cells_in_the_ending": 1, "outer_planes_before_relaxing": "InTe, In at 1.8 Å, Te at 2.7 Å", "on_the_relaxed_bare_face": "each element's outermost atom lies at a depth of 0.0 Å for Te and 0.4 Å for In", "hse06_gap_eV": 0.47, "r2scan_rvv10_gap_without_spin_orbit_coupling_eV": 0.36, "spin_orbit_coupling_included": true, "bare_ionisation_energy_eV": 4.57, "bare_electron_affinity_eV": 4.1}, "film": {"formula": "Pt", "space_group": "Fm-3m", "lattice_lengths_A": [3.935, 3.935, 3.935], "face": "(100)", "cells_in_the_ending": 1, "outer_planes_before_relaxing": "Pt, Pt at 2.0 Å", "note": "The lattice lengths are the unstrained crystal's, and the bare levels the strained film's.", "bare_work_function_eV": 5.83}, "fit": "15 cells of Pt(100) on 2 of In₄Te₃(010), with [01-2] along [001], in 114.2 Å² and 174 atoms; the film is strained by +1.1% and −2.8% in the plane and +1.4% along its normal", "values": {"electron_barrier_eV": 0.2, "hole_barrier_eV": 0.26, "work_of_separation_J_per_m2": 2.42, "shortest_distance_across_A": 2.54, "interface_dipole_eV": 1.53}, "standard_errors": {}, "definitions": {"electron_barrier_eV": "The substrate's conduction edge less the Fermi level.", "hole_barrier_eV": "The Fermi level less the substrate's valence edge.", "work_of_separation_J_per_m2": "The energy to part the interface into two relaxed slabs, with the film still strained.", "shortest_distance_across_A": "The shortest distance between an atom of the substrate and one of the film.", "interface_dipole_eV": "How far joining raises the film's levels against the substrate's, from where a common vacuum level puts them."}, "search": ["the learned potential PET-MAD, with D3's dispersion, relaxed 32 placings, and has a work of separation of 2.27 J/m² for this one", "In₄Te₃ ends, before relaxing and in one cell of its face, in InTe, In at 1.8 Å, Te at 2.7 Å"], "other_endings": [], "bonding": "shortest distance across 2.54 Å (Pt–Te, the film's atom first); contacts within 1.17 times their covalent radii and 0.7 Å of both atoms' shortest: Pt–Te 11.4 per nm² at 2.54–3.18 Å, Pt–In 14.0 per nm² at 2.61–2.91 Å", "structure": {"cell_A": [[-8.9, 0.0, 0.0], [-4.45, -12.834, 0.0], [0.0, 0.0, 50.4]], "symbols": "Te In In Te In In Te Te In In Te Te In In In In Te Te In In Te Te In In Te Te In In In In Te Te In In Te Te In In Te In In Te Te In In Te In In Te Te In In Te Te In In In In Te Te In In Te Te In In Te Te In In In In Te Te In In Te Te In In Te In In Te Pt Pt Pt Pt Pt Pt Pt Pt Pt Pt Pt Pt Pt Pt Pt Pt Pt Pt Pt Pt Pt Pt Pt Pt Pt Pt Pt Pt Pt Pt Pt Pt Pt Pt Pt Pt Pt Pt Pt Pt Pt Pt Pt Pt Pt Pt Pt Pt Pt Pt Pt Pt Pt Pt Pt Pt Pt Pt Pt Pt Pt Pt Pt Pt Pt Pt Pt Pt Pt Pt Pt Pt Pt Pt Pt Pt Pt Pt Pt Pt Pt Pt Pt Pt Pt Pt Pt Pt Pt Pt", "substrate_atoms": 84, "positions_from_the_learned_potential_A": [[-8.9, -4.59, 7.24], [-8.9, -1.49, 7.66], [-6.68, -4.64, 8.99], [-6.68, -1.88, 10.02], [-6.67, -6.07, 11.39], [-8.9, -1.93, 11.98], [-6.67, -11.06, 11.79], [-8.89, -4.68, 12.75], [-6.68, -8.46, 12.91], [-8.89, -12.26, 13.25], [-8.9, -8.21, 14.78], [-6.67, -1.91, 15.09], [-6.67, -5.08, 15.16], [-8.9, -10.96, 15.72], [-8.9, -1.87, 16.88], [-6.67, -7.76, 17.43], [-6.67, -10.92, 17.51], [-8.9, -4.62, 17.82], [-8.9, -0.32, 19.2], [-6.67, -4.42, 19.69], [-8.9, -8.17, 19.85], [-6.67, -1.75, 20.63], [-8.9, -10.84, 20.8], [-6.67, -6.74, 21.29], [-6.67, -11.04, 22.67], [-8.9, -4.51, 22.98], [-8.9, -1.34, 23.05], [-6.67, -8.29, 23.61], [-6.67, -4.54, 24.77], [-8.9, -11.5, 25.32], [-8.9, -8.33, 25.39], [-6.67, -1.8, 25.71], [-6.56, -5.91, 27.2], [-8.9, -2.05, 27.51], [-6.82, -10.92, 28.43], [-8.81, -4.63, 28.59], [-6.29, -8.01, 29.1], [-9.31, -12.44, 29.07], [-8.44, -8.04, 31.22], [-3.55, -1.61, 31.22], [-6.83, -11.49, 31.3], [-1.89, -4.99, 31.53], [-4.45, -4.59, 7.24], [-4.45, -1.49, 7.66], [-2.23, -4.64, 8.99], [-2.23, -1.88, 10.02], [-2.22, -6.07, 11.39], [-4.45, -1.93, 11.98], [-11.12, -11.06, 11.79], [-4.44, -4.68, 12.75], [-11.13, -8.46, 12.91], [-4.44, -12.26, 13.25], [-4.45, -8.21, 14.78], [-2.22, -1.91, 15.09], [-2.22, -5.08, 15.16], [-4.45, -10.96, 15.72], [-4.45, -1.87, 16.88], [-11.12, -7.76, 17.43], [-11.12, -10.92, 17.51], [-4.45, -4.62, 17.82], [-4.45, -0.32, 19.2], [-2.22, -4.42, 19.69], [-4.45, -8.17, 19.85], [-2.22, -1.75, 20.63], [-4.45, -10.84, 20.8], [-11.12, -6.74, 21.29], [-11.12, -11.04, 22.67], [-4.45, -4.51, 22.98], [-4.45, -1.34, 23.05], [-11.12, -8.29, 23.61], [-2.22, -4.54, 24.77], [-4.45, -11.5, 25.32], [-4.45, -8.33, 25.39], [-2.22, -1.8, 25.71], [-2.18, -5.93, 27.21], [-4.43, -2.0, 27.59], [-11.17, -10.72, 27.49], [-4.38, -4.58, 28.72], [-10.78, -8.13, 29.05], [-13.18, -12.38, 28.69], [-4.11, -8.86, 30.75], [-12.92, -12.64, 31.39], [-10.05, -11.01, 31.37], [-6.97, -3.26, 31.52], [-8.81, -8.35, 43.16], [-7.03, -7.49, 41.23], [-8.81, -8.35, 39.24], [-7.04, -7.49, 37.26], [-8.82, -8.33, 35.24], [-6.93, -7.43, 33.29], [-9.7, -10.92, 43.16], [-7.92, -10.06, 41.23], [-9.7, -10.92, 39.24], [-7.92, -10.05, 37.26], [-9.66, -10.9, 35.29], [-8.01, -9.96, 33.07], [-12.37, -10.06, 43.16], [-10.59, -9.21, 41.23], [-12.37, -10.06, 39.24], [-10.59, -9.2, 37.26], [-3.5, -10.05, 35.31], [-10.7, -9.22, 33.3], [-6.14, -9.2, 43.16], [-4.36, -8.35, 41.23], [-6.14, -9.21, 39.24], [-4.37, -8.34, 37.28], [-6.17, -9.18, 35.25], [-4.37, -8.3, 33.21], [-6.14, -0.65, 43.16], [-8.81, -12.63, 41.23], [-6.14, -0.65, 39.24], [-8.79, -12.62, 37.25], [-6.1, -0.68, 35.31], [-8.77, -12.61, 33.24], [-13.26, -12.63, 43.16], [-11.48, -11.77, 41.23], [-13.26, -12.63, 39.24], [-11.48, -11.78, 37.27], [-4.39, -12.66, 35.28], [-11.46, -11.81, 33.42], [-7.03, -11.77, 43.16], [-5.25, -10.92, 41.23], [-7.03, -11.77, 39.24], [-5.27, -10.91, 37.25], [-7.04, -11.74, 35.21], [-5.2, -10.87, 33.3], [-7.03, -3.21, 43.16], [-5.25, -2.36, 41.23], [-7.03, -3.22, 39.24], [-5.24, -2.36, 37.27], [-7.06, -3.24, 35.28], [-5.22, -2.33, 33.22], [-9.7, -2.36, 43.16], [-7.92, -1.5, 41.23], [-9.7, -2.36, 39.24], [-7.93, -1.51, 37.25], [-0.83, -2.36, 35.23], [-7.92, -1.54, 33.28], [-3.47, -1.5, 43.16], [-1.69, -0.65, 41.23], [-3.47, -1.5, 39.24], [-1.7, -0.65, 37.25], [-3.44, -1.5, 35.21], [-1.64, -0.65, 33.06], [-7.92, -5.78, 43.16], [-6.14, -4.93, 41.23], [-7.92, -5.78, 39.24], [-6.14, -4.93, 37.27], [-7.93, -5.79, 35.27], [-6.09, -4.95, 33.28], [-10.59, -4.93, 43.16], [-8.81, -4.07, 41.23], [-10.59, -4.93, 39.24], [-8.82, -4.08, 37.25], [-10.55, -4.94, 35.21], [-8.84, -4.11, 33.15], [-4.36, -4.07, 43.16], [-2.58, -3.22, 41.23], [-4.36, -4.07, 39.24], [-2.57, -3.22, 37.24], [-4.35, -4.05, 35.29], [-2.6, -3.17, 33.19], [-11.48, -7.49, 43.16], [-9.7, -6.64, 41.23], [-11.48, -7.49, 39.24], [-9.7, -6.64, 37.26], [-11.48, -7.48, 35.28], [-9.72, -6.72, 33.15], [-5.25, -6.64, 43.16], [-3.47, -5.78, 41.23], [-5.25, -6.64, 39.24], [-3.47, -5.78, 37.26], [-5.25, -6.63, 35.25], [-3.56, -5.78, 33.3]], "relaxed_positions_A": [[-8.9, -4.59, 7.24], [-8.9, -1.49, 7.66], [-6.68, -4.64, 8.99], [-6.68, -1.88, 10.02], [-6.67, -6.07, 11.39], [-8.9, -1.93, 11.98], [-6.67, -11.06, 11.79], [-8.89, -4.68, 12.75], [-6.68, -8.46, 12.91], [-8.89, -12.26, 13.25], [-8.9, -8.21, 14.78], [-6.67, -1.91, 15.09], [-6.67, -5.08, 15.16], [-8.9, -10.96, 15.72], [-8.9, -1.87, 16.88], [-6.67, -7.76, 17.43], [-6.67, -10.92, 17.51], [-8.9, -4.62, 17.82], [-8.9, -0.32, 19.2], [-6.67, -4.42, 19.69], [-8.9, -8.17, 19.85], [-6.67, -1.75, 20.63], [-8.9, -10.84, 20.8], [-6.67, -6.74, 21.29], [-6.67, -11.04, 22.67], [-8.9, -4.51, 22.98], [-8.9, -1.34, 23.05], [-6.67, -8.29, 23.61], [-6.67, -4.54, 24.77], [-8.9, -11.5, 25.32], [-8.9, -8.33, 25.39], [-6.67, -1.8, 25.71], [-6.54, -5.89, 27.24], [-8.9, -2.0, 27.5], [-6.8, -10.9, 28.45], [-8.79, -4.57, 28.59], [-6.33, -7.97, 29.19], [-9.34, -12.42, 29.02], [-8.49, -8.1, 31.29], [-3.51, -1.63, 31.27], [-6.87, -11.58, 31.33], [-1.86, -4.97, 31.58], [-4.45, -4.59, 7.24], [-4.45, -1.49, 7.66], [-2.23, -4.64, 8.99], [-2.23, -1.88, 10.02], [-2.22, -6.07, 11.39], [-4.45, -1.93, 11.98], [-11.12, -11.06, 11.79], [-4.44, -4.68, 12.75], [-11.13, -8.46, 12.91], [-4.44, -12.26, 13.25], [-4.45, -8.21, 14.78], [-2.22, -1.91, 15.09], [-2.22, -5.08, 15.16], [-4.45, -10.96, 15.72], [-4.45, -1.87, 16.88], [-11.12, -7.76, 17.43], [-11.12, -10.92, 17.51], [-4.45, -4.62, 17.82], [-4.45, -0.32, 19.2], [-2.22, -4.42, 19.69], [-4.45, -8.17, 19.85], [-2.22, -1.75, 20.63], [-4.45, -10.84, 20.8], [-11.12, -6.74, 21.29], [-11.12, -11.04, 22.67], [-4.45, -4.51, 22.98], [-4.45, -1.34, 23.05], [-11.12, -8.29, 23.61], [-2.22, -4.54, 24.77], [-4.45, -11.5, 25.32], [-4.45, -8.33, 25.39], [-2.22, -1.8, 25.71], [-2.17, -5.88, 27.26], [-4.45, -1.98, 27.56], [-11.18, -10.66, 27.47], [-4.37, -4.52, 28.75], [-10.81, -8.1, 29.07], [-13.14, -12.34, 28.73], [-4.11, -8.9, 30.76], [-12.94, -12.64, 31.45], [-10.04, -11.07, 31.4], [-6.95, -3.26, 31.59], [-8.8, -8.35, 43.18], [-7.02, -7.5, 41.24], [-8.8, -8.36, 39.26], [-7.02, -7.5, 37.28], [-8.8, -8.34, 35.25], [-6.9, -7.45, 33.29], [-9.69, -10.92, 43.18], [-7.91, -10.07, 41.24], [-9.69, -10.92, 39.26], [-7.91, -10.05, 37.29], [-9.66, -10.9, 35.33], [-7.96, -9.98, 33.11], [-12.36, -10.07, 43.18], [-10.58, -9.21, 41.24], [-12.36, -10.07, 39.26], [-10.58, -9.21, 37.29], [-3.49, -10.05, 35.35], [-10.67, -9.22, 33.31], [-6.13, -9.21, 43.18], [-4.35, -8.36, 41.24], [-6.13, -9.21, 39.26], [-4.36, -8.35, 37.3], [-6.14, -9.19, 35.29], [-4.35, -8.32, 33.22], [-6.13, -0.65, 43.18], [-8.8, -12.63, 41.24], [-6.13, -0.65, 39.26], [-8.77, -12.63, 37.29], [-6.09, -0.68, 35.35], [-8.77, -12.63, 33.27], [-13.25, -12.63, 43.18], [-11.47, -11.78, 41.24], [-13.25, -12.63, 39.26], [-11.47, -11.78, 37.3], [-4.37, -12.66, 35.33], [-11.45, -11.8, 33.46], [-7.02, -11.78, 43.18], [-5.24, -10.92, 41.24], [-7.02, -11.78, 39.26], [-5.26, -10.91, 37.28], [-7.03, -11.74, 35.25], [-5.2, -10.87, 33.31], [-7.02, -3.22, 43.18], [-5.24, -2.37, 41.24], [-7.02, -3.22, 39.26], [-5.23, -2.37, 37.29], [-7.04, -3.24, 35.33], [-5.19, -2.34, 33.28], [-9.69, -2.37, 43.18], [-7.91, -1.51, 41.24], [-9.69, -2.37, 39.26], [-7.92, -1.52, 37.29], [-0.81, -2.37, 35.3], [-7.91, -1.54, 33.34], [-3.46, -1.51, 43.18], [-1.68, -0.65, 41.24], [-3.46, -1.51, 39.26], [-1.69, -0.65, 37.28], [-3.43, -1.5, 35.26], [-1.64, -0.66, 33.15], [-7.91, -5.79, 43.18], [-6.13, -4.93, 41.24], [-7.91, -5.79, 39.26], [-6.12, -4.94, 37.3], [-7.9, -5.8, 35.31], [-6.07, -4.97, 33.3], [-10.58, -4.93, 43.18], [-8.8, -4.08, 41.24], [-10.58, -4.93, 39.26], [-8.81, -4.09, 37.29], [-10.53, -4.96, 35.27], [-8.82, -4.11, 33.23], [-4.35, -4.08, 43.18], [-2.57, -3.22, 41.24], [-4.35, -4.08, 39.26], [-2.56, -3.23, 37.28], [-4.34, -4.06, 35.33], [-2.58, -3.18, 33.27], [-11.47, -7.5, 43.18], [-9.69, -6.64, 41.24], [-11.47, -7.5, 39.26], [-9.68, -6.66, 37.29], [-11.47, -7.51, 35.31], [-9.7, -6.71, 33.2], [-5.24, -6.64, 43.18], [-3.46, -5.79, 41.24], [-5.24, -6.64, 39.26], [-3.44, -5.79, 37.28], [-5.22, -6.64, 35.29], [-3.55, -5.8, 33.31]], "largest_force_eV_per_A": 0.022}, "notes_on_the_results": {"warnings": ["The joined cell has rearranged, moving an atom of Te in In₄Te₃ by 7.1 Å, and another search could end elsewhere.", "The crystals have begun to react or mix, and the values include that. These atoms have lost at least half of their shortest bonds to their own crystal, and are bonded to the other: 1 In of In₄Te₃ (from Te to Pt) and 2 Te of In₄Te₃ (from In to Pt)."]}, "run_times": ["structure search with the learned potential PET-MAD and D3 (174 atoms): 867 s on 16 vCPUs (AMD EPYC).", "r²SCAN+rVV10 potentials and edges of a bulk crystal in our DFT code (28 atoms): 22 s on 16 vCPUs (Intel Xeon).", "HSE06 band edges of a bulk crystal in our DFT code (28 atoms): 15 s on 60 vCPUs (AMD EPYC).", "r²SCAN+rVV10 relaxation of a slab in our DFT code, 3 runs (84 to 174 atoms): 93 to 670 s each on 16 vCPUs (AMD EPYC).", "r²SCAN+rVV10 single point of a slab in our DFT code (174 atoms): 382 s on 60 vCPUs (AMD EPYC).", "r²SCAN+rVV10 single point of a slab in our DFT code, 2 runs (84 to 90 atoms): 221 to 295 s each on 16 vCPUs (AMD EPYC, Intel Xeon)."]}